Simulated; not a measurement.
{"material": "amorphous Si₃₉La₃₄Mg₂₇ oxide", "family": "silicate, aluminate and oxynitride glasses", "design": {"Al": 0, "Mg": 27, "Sr": 0, "La": 34, "Y": 0, "Sc": 0, "Ta": 0, "Ti": 0, "nitrogen": 0}, "nominal_atomic_percent": {"Si": 15.23, "La": 13.28, "Mg": 10.55, "O": 60.94}, "method": "One small cell of this glass, which a learned potential quenched from the melt. r²SCAN in the DFT code relaxed the atoms without spin, in a cell whose volume the potential had set, and HSE06 was run on the result. A gap lies between a cell's highest filled and lowest empty levels at Γ, so tail and defect states count. The formation energy is from the elements' crystals and O₂ and N₂ molecules, with no correction. The quench is many orders of magnitude faster than any real melt's, and the glass has no hydrogen or pores, so a deposited film may be denser or lighter. This composition may crystallise or unmix when it is really melted.", "check_against_measurements": "None of these values has been checked against measurements.", "atoms_in_the_cell": {"La": 10, "Mg": 8, "O": 47, "Si": 12}, "shows_crystalline_order": false, "formation_energy_ev_per_atom": -3.221, "r2scan_gap_ev": 4.593, "hse06_gap_ev": 5.668, "relaxation": {"converged": true, "steps": 6, "energy_change_ev": -0.091, "largest_force_left_ev_per_angstrom": 0.047}, "structure_from_the_learned_potential": {"cubic_cell_side_angstrom": 10.205, "positions_angstrom": {"La": [[1.992, 4.871, 0.119], [0.617, 6.583, 3.426], [4.144, 8.037, 5.424], [6.673, 0.807, 7.261], [7.336, 8.124, 3.32], [8.425, 6.602, 9.862], [4.444, 7.519, 8.907], [2.272, 4.847, 6.194], [7.986, 2.383, 0.665], [5.662, 4.382, 7.483]], "Mg": [[7.269, 1.288, 3.822], [9.272, 9.743, 5.338], [0.342, 7.98, 7.112], [3.469, 1.031, 4.175], [4.277, 1.838, 1.546], [0.907, 9.882, 2.686], [1.248, 1.092, 0.041], [3.528, 8.824, 1.885]], "O": [[0.224, 6.964, 1.016], [10.133, 8.24, 9.027], [10.061, 2.263, 9.49], [4.802, 10.045, 0.947], [10.047, 4.845, 9.029], [6.998, 6.488, 7.917], [2.88, 8.678, 7.489], [6.766, 8.23, 0.624], [8.443, 5.875, 3.155], [6.428, 2.591, 5.837], [4.151, 3.659, 5.469], [0.854, 2.903, 4.461], [4.651, 5.028, 2.064], [7.002, 0.467, 9.637], [3.488, 0.386, 5.954], [1.05, 4.238, 2.203], [5.26, 1.92, 3.627], [8.059, 3.056, 2.905], [0.816, 9.83, 6.42], [4.838, 2.103, 8.205], [7.938, 3.228, 8.351], [8.935, 1.487, 5.278], [5.889, 8.734, 7.299], [8.856, 4.217, 5.072], [2.206, 7.051, 9.485], [4.747, 5.205, 9.7], [2.303, 1.007, 8.229], [6.311, 4.475, 4.138], [3.189, 6.034, 4.19], [1.555, 9.348, 0.728], [0.077, 3.185, 6.928], [7.245, 0.292, 1.994], [7.123, 5.009, 0.702], [2.928, 2.243, 0.083], [0.936, 6.66, 5.771], [5.641, 2.966, 0.777], [4.139, 6.208, 7.037], [2.793, 2.27, 2.842], [9.775, 8.761, 3.605], [4.917, 7.61, 2.992], [7.174, 9.824, 4.851], [2.792, 3.737, 8.213], [0.457, 1.54, 2.035], [6.472, 7.143, 5.354], [2.794, 6.865, 1.78], [2.709, 9.557, 3.449], [8.564, 8.333, 6.693]], "Si": [[9.709, 2.872, 5.414], [1.031, 7.961, 10.181], [3.308, 2.263, 8.684], [7.071, 7.677, 6.759], [3.944, 6.302, 2.785], [6.435, 9.838, 0.715], [5.443, 3.173, 4.666], [1.255, 2.748, 2.827], [9.569, 3.401, 8.417], [5.567, 4.578, 0.771], [7.902, 4.456, 3.738], [2.317, 10.121, 6.974]]}}, "structure_relaxed_by_dft": {"cubic_cell_side_angstrom": 10.205, "positions_angstrom": {"La": [[1.971, 4.865, 0.106], [0.6, 6.57, 3.456], [4.137, 8.045, 5.422], [6.652, 0.792, 7.252], [7.327, 8.121, 3.334], [8.423, 6.638, 9.859], [4.446, 7.515, 8.918], [2.27, 4.824, 6.183], [7.993, 2.393, 0.658], [5.696, 4.377, 7.474]], "Mg": [[7.29, 1.282, 3.807], [9.282, 9.723, 5.34], [0.382, 7.998, 7.118], [3.448, 1.074, 4.202], [4.276, 1.847, 1.572], [0.905, 9.875, 2.697], [1.255, 1.089, 0.033], [3.517, 8.843, 1.916]], "O": [[0.212, 6.996, 1.013], [10.143, 8.291, 9.025], [10.088, 2.286, 9.49], [4.796, 10.058, 0.989], [10.023, 4.853, 8.99], [7.011, 6.48, 7.916], [2.883, 8.686, 7.497], [6.734, 8.25, 0.583], [8.443, 5.859, 3.172], [6.427, 2.571, 5.818], [4.141, 3.634, 5.438], [0.841, 2.898, 4.448], [4.695, 5.057, 2.083], [6.963, 0.495, 9.638], [3.517, 0.388, 5.967], [1.006, 4.205, 2.163], [5.266, 1.926, 3.601], [8.067, 3.039, 2.919], [0.851, 9.84, 6.393], [4.829, 2.113, 8.215], [7.953, 3.199, 8.336], [8.941, 1.458, 5.269], [5.893, 8.719, 7.3], [8.836, 4.19, 5.089], [2.177, 7.046, 9.47], [4.746, 5.2, 9.712], [2.299, 1.006, 8.241], [6.315, 4.476, 4.144], [3.149, 6.051, 4.158], [1.573, 9.344, 0.734], [0.091, 3.169, 6.915], [7.257, 0.287, 1.989], [7.138, 4.99, 0.675], [2.932, 2.237, 0.101], [0.969, 6.659, 5.786], [5.633, 2.971, 0.8], [4.137, 6.19, 7.05], [2.788, 2.3, 2.855], [9.773, 8.74, 3.618], [4.905, 7.635, 3.03], [7.139, 9.825, 4.841], [2.749, 3.718, 8.23], [0.459, 1.51, 2.035], [6.482, 7.124, 5.363], [2.848, 6.889, 1.738], [2.701, 9.595, 3.466], [8.564, 8.334, 6.69]], "Si": [[9.702, 2.848, 5.414], [1.027, 7.976, 10.175], [3.305, 2.263, 8.704], [7.083, 7.664, 6.761], [3.954, 6.322, 2.778], [6.422, 9.854, 0.716], [5.45, 3.164, 4.649], [1.238, 2.737, 2.814], [9.578, 3.392, 8.399], [5.578, 4.579, 0.776], [7.908, 4.438, 3.743], [2.337, 10.128, 6.976]]}}, "run_times": ["a learned potential's quench at 7 K/ps in LAMMPS, 4 melts to a run, 4 runs (397 to 402 atoms): 3,033 to 3,210 s each on 4 vCPUs (AMD EPYC).", "a learned potential's quench of 6 small cells in LAMMPS (77 atoms): 225 s on 4 vCPUs (AMD EPYC).", "r²SCAN relaxation, 6 runs (77 to 82 atoms): 33 to 97 s each on 16 vCPUs (AMD EPYC, Intel Xeon).", "r²SCAN single point, 6 runs (77 to 82 atoms): 6 to 11 s each on 16 vCPUs (AMD EPYC).", "HSE06 single point, 6 runs (77 to 82 atoms): 14 to 22 s each on 16 vCPUs (AMD EPYC)."]}